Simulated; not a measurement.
{"series": "Adsorption of Ti(OiPr)4 on hydroxylated crystalline oxides", "what_changes": "the oxide", "about": "These values are gathered from the members' own records, and the series may have further members that aren't given here. A pair of members is compared in the methods that have both. The methods disagree on it if two put it in opposite orders, each by more than any stated margin, and it's otherwise too close to tell if one is within that margin. Signs are counted likewise. A percentage is null where the mean size is within the margin. Agreement between methods doesn't show that they're right.", "quantities": [{"quantity": "adsorption energy, in eV", "methods_and_checks": ["Plane-wave PAW DFT, with one adsorbate in a periodic slab's cell. A learned potential proposed the poses, r²SCAN+rVV10 relaxed the best, and the other functionals took its lowest structure, which they relaxed again on metals and left as it was elsewhere, so another form may be lower in them. Each value is for the lowest structure found in which the adsorbate stays whole, counted from the clean slab and the free adsorbate, and is negative for binding. A member that reacted in every start, or in effect in its lowest structure, is missing. Reactions weren't searched for and no barrier was calculated, so a member with no remark on a lower product may be only metastable too. Members can also differ in their cell, as each one's coverage shows, and unlike surfaces in their slab's thickness and in how fully they're ended."], "members": [{"member": "hydroxylated α-Al₂O₃(0001), with 15.3 bridging OH per nm²", "note": "0.7 per nm²; Ti bonded to the surface's O at 2.46 Å, hydrogen-bonded; its class is unchecked against measurements", "r²SCAN+rVV10": -1.68, "rev-vdW-DF2": -1.44, "RPBE-D3": -1.65, "HSE06-D3": -1.81, "ωB97M-V": -1.74}, {"member": "hydroxylated anatase TiO₂(001), with 4.7 terminal OH per nm²", "note": "0.4 per nm²; O bonded to the surface's Ti at 2.06 Å; its class is unchecked against measurements", "r²SCAN+rVV10": -1.9, "rev-vdW-DF2": -1.33, "RPBE-D3": -1.28, "HSE06-D3": -1.88, "ωB97M-V": -1.97}, {"member": "hydroxylated wurtzite ZnO(0001), with 5.6 bridging OH per nm²", "note": "0.7 per nm²; Ti bonded to the surface's O at 1.78 Å, hydrogen-bonded, with 1 Ti–O bond much stretched, with 5 Zn–O and 1 O–H bonds of the slab opened; its class is unchecked against measurements; its own record has a doubt", "r²SCAN+rVV10": -2.75, "rev-vdW-DF2": -2.19, "RPBE-D3": -2.66, "HSE06-D3": -2.79, "ωB97M-V": -2.68}, {"member": "hydroxylated β-Ga₂O₃(010), with 5.8 terminal OH and 5.8 bridging OH per nm²", "note": "0.5 per nm²; Ti bonded to the surface's O at 2.08 Å, hydrogen-bonded; counted from a metastable form of the clean slab; its class is unchecked against measurements", "r²SCAN+rVV10": -2.0, "rev-vdW-DF2": -1.57, "RPBE-D3": -1.51, "HSE06-D3": -1.89, "ωB97M-V": -1.99}, {"member": "hydroxylated bixbyite Y₂O₃(111), with 3.1 bridging OH per nm²", "note": "0.5 per nm²; Ti bonded to the surface's O at 1.90 Å; its class is unchecked against measurements", "r²SCAN+rVV10": -3.25, "rev-vdW-DF2": -2.66, "RPBE-D3": -2.5, "HSE06-D3": -3.43, "ωB97M-V": -3.35}, {"member": "hydroxylated monoclinic ZrO₂(-111), with 4.5 bridging OH per nm²", "note": "0.6 per nm²; Ti bonded to the surface's O at 2.06 Å, hydrogen-bonded, with 1 Zr–O bond of the slab opened; its class is unchecked against measurements", "r²SCAN+rVV10": -3.2, "rev-vdW-DF2": -2.6, "RPBE-D3": -2.49, "HSE06-D3": -3.46, "ωB97M-V": -3.37}, {"member": "hydroxylated bixbyite In₂O₃(111), with 3.4 bridging OH per nm²", "note": "0.6 per nm²; Ti bonded to the surface's O at 2.00 Å; its class is unchecked against measurements", "r²SCAN+rVV10": -2.56, "rev-vdW-DF2": -1.81, "RPBE-D3": -1.62, "HSE06-D3": -2.49, "ωB97M-V": -2.62}, {"member": "hydroxylated rutile SnO₂(110), with 4.7 terminal OH and 4.7 bridging OH per nm²", "note": "0.6 per nm²; Ti bonded to the surface's O at 2.23 Å, hydrogen-bonded; the search also met a lower product of a reaction, at -1.78 eV in r²SCAN+rVV10; its class is unchecked against measurements", "r²SCAN+rVV10": -1.57, "rev-vdW-DF2": -1.25, "RPBE-D3": -1.21, "HSE06-D3": -1.6, "ωB97M-V": -1.58}, {"member": "hydroxylated monoclinic HfO₂(-111), with 2.3 terminal OH and 2.3 bridging OH per nm²", "note": "0.6 per nm²; O bonded to the surface's Hf at 2.14 Å; its class is unchecked against measurements", "r²SCAN+rVV10": -3.49, "rev-vdW-DF2": -2.77, "RPBE-D3": -2.56, "HSE06-D3": -3.55, "ωB97M-V": -3.67}], "agreement": {"margin": 0.05, "all methods": {"on_each_member's_sign": {"agree": 9, "disagree": 0}, "on_each_pair's_order": {"agree": 28, "disagree": 5, "too_close_to_tell": 3}}, "rev-vdW-DF2 against r²SCAN+rVV10": {"on_each_member's_sign": {"agree": 9, "disagree": 0}, "on_each_pair's_order": {"agree": 34, "disagree": 1, "too_close_to_tell": 1}, "mean_difference": 0.531, "mean_absolute_difference_as_percent_of_the_mean_size": 21.3, "mean_absolute_difference_in_changes_between_members_as_percent_of_their_mean_size": 22.9}, "RPBE-D3 against r²SCAN+rVV10": {"on_each_member's_sign": {"agree": 9, "disagree": 0}, "on_each_pair's_order": {"agree": 29, "disagree": 5, "too_close_to_tell": 2}, "mean_difference": 0.547, "mean_absolute_difference_as_percent_of_the_mean_size": 22.0, "mean_absolute_difference_in_changes_between_members_as_percent_of_their_mean_size": 45.5}, "HSE06-D3 against r²SCAN+rVV10": {"on_each_member's_sign": {"agree": 9, "disagree": 0}, "on_each_pair's_order": {"agree": 34, "disagree": 0, "too_close_to_tell": 2}, "mean_difference": -0.0556, "mean_absolute_difference_as_percent_of_the_mean_size": 4.0, "mean_absolute_difference_in_changes_between_members_as_percent_of_their_mean_size": 16.3}, "ωB97M-V against r²SCAN+rVV10": {"on_each_member's_sign": {"agree": 9, "disagree": 0}, "on_each_pair's_order": {"agree": 34, "disagree": 0, "too_close_to_tell": 2}, "mean_difference": -0.0633, "mean_absolute_difference_as_percent_of_the_mean_size": 3.3, "mean_absolute_difference_in_changes_between_members_as_percent_of_their_mean_size": 11.0}}}]}